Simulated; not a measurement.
{"property": "how strain changes a point defect's energies", "host": "zinc-blende GaSb", "formula": "GaSb", "defect": "Si on a site of Sb paired with Te on a site of Sb", "symbol": "Si_Sb–Te_Sb", "method": "Plane-wave PAW DFT, in a supercell of 256 sites with one k-point away from Γ, Gaussian smearing of 0.01 eV and no symmetry, at 0 K and without vibrations, dispersion or spin–orbit coupling. Each charge starts from its own lowest site, structure and spin, which a search of many sites, rebonded shapes and random moves had found in r²SCAN and HSE06, without strain and with an older build. HSE06 relaxed the atoms to 0.005 eV/Å without strain, and to 0.01 at each strain of the series. DD-r²SCAN and r²SCAN each moved the atoms again, without strain. Each method has its own lattice and elastic constants, and its cutoff's middle is 390 eV in HSE06, 450 eV in DD-r²SCAN and 450 eV in r²SCAN. DD-r²SCAN is a dielectric-dependent global hybrid on r²SCAN, whose 6.5% of exact exchange is the inverse of r²SCAN's optical permittivity. Each relaxed cell was searched for lower electronic states. A strained one starts from the unstrained structure and magnetic order, so another form may come lower under strain. Dipoles come from the stress less the perfect supercell's, averaged over the defect's own symmetry.", "known_error": "Against measurements, and as a share of their mean size, HSE06 missed the volumes of 12 dopants in Si, Ge, GaAs and diamond by 20% on average, the pressure shifts of 16 levels in Si, Ge, GaAs and InP by 19%, and the traceless dipoles of 6 defects in Si and diamond by 26%, with every clear sign right. Most of those levels' shifts are largely the band's own. No other host was checked, and so no oxide or nitride.", "definitions": "Strain and stress are positive in tension. The conventional cell's a lies along x and its b in the plane of x and y, and tensors are listed as xx, yy, zz, yz, xz and xy. The elastic dipole is minus the formation energy's slope in the strain, with the atoms' chemical potentials fixed. The relaxation volume is that energy's slope in the pressure, where 1 Å³ is 6.24 meV/GPa. It's the crystal's change of volume at a fixed number of sites. An atom's listed neighbours are only its nearest, and may leave out bonds that are over about a tenth longer. Under biaxial strain the crystal is a film on the named plane with a free face, and under uniaxial stress a bar along the named direction with free sides, both by linear elasticity. Slopes are for the printed orientation under each equivalent plane or direction. The series takes at each sign the one that lowers the energy most, as if the defect could turn.", "notes": [], "host_crystal": {"space_group": "F-43m", "a_b_c_Å": {"HSE06": [6.141, 6.141, 6.141], "DD-r²SCAN": [6.122, 6.122, 6.122], "r²SCAN": [6.132, 6.132, 6.132]}, "volume_per_atom_Å3": {"HSE06": 28.94, "DD-r²SCAN": 28.68, "r²SCAN": 28.82}, "bulk_modulus_GPa": {"HSE06": 54, "DD-r²SCAN": 55, "r²SCAN": 54}, "elastic_constants_in_HSE06_GPa": {"C11": 87, "C12": 37, "C44": 44}, "band_gap_eV": {"HSE06": 0.73, "DD-r²SCAN": 0.73, "r²SCAN": 0.42}, "gap_under_pressure_meV_per_GPa": {"HSE06": 153.1, "DD-r²SCAN": 145.1, "r²SCAN": 141.1}}, "states": [{"charge": 0, "net_spin_μB": 0, "structure_in_HSE06": {"point_group_within_0.04_Å": "m", "in_words": "One Si has 4 Ga at 2.43 to 2.44 Å, and lies on a site of Sb, which in the perfect crystal has 4 neighbours at a mean 2.66 Å. One Te has 4 Ga at 2.75 to 2.83 Å, and lies on a site of Sb, which in the perfect crystal has 4 neighbours at a mean 2.66 Å.", "nearest_atoms_Å": ["Si -1.53 -1.53 -0.01", "Te 1.53 1.53 0.01", "Ga -0.18 -0.18 1.49", "Ga -0.11 -2.94 -1.40", "Ga -2.94 -0.11 -1.40", "Ga -2.92 -2.92 1.42", "Ga -0.04 3.13 -1.59", "Ga 3.13 -0.04 -1.59", "Ga 3.13 3.13 1.59"]}, "Bader_charges_and_volumes_in_HSE06": "Si -0.25 e and 26.0 Å³; Te -0.62 e and 40.9 Å³; the perfect host's Ga +0.44 e and 20.6 Å³; the perfect host's Sb -0.44 e and 37.3 Å³", "elastic_dipole_eV": {"HSE06": [-3.8, -3.8, -3.8, -0.1, -0.1, 0.1], "DD-r²SCAN": [-3.9, -3.9, -3.9, -0.1, -0.1, 0.1], "r²SCAN": [-3.9, -3.9, -3.9, -0.1, -0.1, 0.1]}, "relaxation_volume_Å3": {"HSE06": -11.3, "DD-r²SCAN": -11.4, "r²SCAN": -11.7}, "slopes_of_the_formation_energy": {"meV_per_%_of_biaxial_strain": {"(0 0 1), (0 1 0), (1 0 0)": {"HSE06": 44, "DD-r²SCAN": 45, "r²SCAN": 45}}, "meV_per_%_of_strain_under_uniaxial_stress": {"[1 1 0], [1 0 -1], [0 1 -1]": {"HSE06": 20, "DD-r²SCAN": 21, "r²SCAN": 21}, "[1 -1 0], [0 1 1], [1 0 1]": {"HSE06": 23, "DD-r²SCAN": 23, "r²SCAN": 23}}}}], "agreement_of_the_methods": "Each of the defect's volumes and slopes has 3 methods. Of the 4 that aren't close to zero, they agree on every sign, and their range is a median 3% of the largest size.", "series_in_HSE06": {"hydrostatic_pressure": {"volume_change_%": [-1.5, 0.0, 1.5], "pressure_GPa": [0.83, 0.0, -0.77], "band_gap_eV": [0.858, 0.734, 0.612], "charge_0": {"change_in_formation_energy_meV": [-59, 0, 55], "mean_distance_from_Si_to_its_4_nearest_Ga_Å": [2.421, 2.433, 2.446], "mean_distance_from_Te_to_its_4_nearest_Ga_Å": [2.757, 2.773, 2.787]}}, "biaxial_strain_on_(0 0 1)_unless_another_is_named": {"strain_%": [-2.0, -1.0, 0.0, 1.0, 2.0], "stress_GPa": [-2.0, -0.96, 0.0, 0.9, 1.73], "volume_change_per_unit_strain": 1.16, "band_gap_eV": [0.836, 0.788, 0.734, 0.565, 0.399], "charge_0": {"change_in_formation_energy_meV": [-96, -46, 0, 42, 81], "mean_distance_from_Si_to_its_4_nearest_Ga_Å": [2.415, 2.424, 2.433, 2.443, 2.452], "mean_distance_from_Te_to_its_4_nearest_Ga_Å": [2.747, 2.76, 2.773, 2.787, 2.8]}}, "uniaxial_stress_along_[1 1 0]_unless_another_is_named": {"strain_%": [-1.0, 0.0, 1.0], "stress_GPa": [-0.93, 0.0, 0.88], "volume_change_per_unit_strain": 0.56, "band_gap_eV": [0.717, 0.734, 0.653], "charge_0": {"direction": ["[1 -1 0]", null, "[1 1 0]"], "change_in_formation_energy_meV": [-24, 0, 19], "mean_distance_from_Si_to_its_4_nearest_Ga_Å": [2.429, 2.433, 2.438], "mean_distance_from_Te_to_its_4_nearest_Ga_Å": [2.768, 2.773, 2.781]}}}, "run_times": ["HSE06 relaxation and search for lower states of the perfect supercell, in the DFT code (256 atoms): 101 s on one H100.", "HSE06 relaxation and search for lower states, in the DFT code (256 atoms): 121 s on one H100.", "HSE06 relaxations and searches for lower states under strain of the perfect supercell, in the DFT code, 4 runs (256 atoms): 193 to 376 s each on one H100.", "HSE06 relaxations and searches for lower states under strain, in the DFT code (256 atoms): 791 s on one H100.", "DD-r²SCAN relaxation and search for lower states of the perfect supercell, in the DFT code (256 atoms): 137 s on one H100.", "DD-r²SCAN relaxation and search for lower states, in the DFT code (256 atoms): 132 s on one H100.", "r²SCAN relaxation and search for lower states of the perfect supercell, in the DFT code (256 atoms): 336 s on 32 vCPUs (Intel Xeon).", "r²SCAN relaxation and search for lower states, in the DFT code (256 atoms): 738 s on 32 vCPUs (AMD EPYC 9755)."]}